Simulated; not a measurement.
{"subject": "Diffusion of Ru's own atoms along the (10-11)[1-210] symmetric tilt boundary of Ru (hcp)", "series": ["Solutes and the host's own atoms diffusing along the (10-11)[1-210] symmetric tilt boundary of Ru (hcp), in which the moving element changes", "Diffusion of the host's own atoms along grain boundaries of Ru (hcp), in which the boundary changes", "Diffusion of the host's own atoms along the (10-11)[1-210] symmetric tilt boundary of metals, in which the host changes"], "method": "Plane-wave PAW r²SCAN, at a cutoff of 450 eV, with no spin–orbit coupling, zero-point energy, tunnelling or entropy. The periodic cell has 140 sites and one defect, 8.3 Å from its images. Its size is fixed, as are the atoms at its second boundary, 14.4 Å away. The perfect crystal's cell has 96 sites, and meshes that are about as dense. A learned potential proposed the defect's forms and the hops between them, some of several atoms at once, within about 4.5 Å of the boundary. An optimiser of ours then relaxed on r²SCAN's forces the forms that might be lowest, and the forms and saddles of the lowest routes, aiming at 0.03 eV/Å, on 6 k-points and with a Gaussian smearing of 0.25 eV. Those runs had no spin. Each relaxed hop was traced from end to end, in steps that move no atom by more than about 1 Å, so a short one may have no points but its ends and its top. No frequencies were calculated. Each energy is a single point on 29 k-points, with a search for lower electronic states, extrapolated from a smearing of 0.15 eV. There the program solves a few k-points and interpolates to the rest, and the search's trials take a coarser mesh. The other methods are such single points on r²SCAN's deciding structures, on 29 k-points, scaled to their own volume of Ru: PBEsol (360 eV, lengths × 0.9954) and RPBE (360 eV, lengths × 1.0116). Lengths, charges and moments are r²SCAN's. A route is a chain of hops that carries the defect on without end, at least partly along the named direction, and its migration barrier is its highest point over that defect's lowest form. An activation energy adds the cost of forming that defect, with the host's atoms taken from or given to the perfect crystal.", "known_errors": "In random cases without a gap, a second search, twice as hard and on another potential, changed the easiest direction's value by 0.03 eV on average (2% of the mean value), and by over 0.1 eV in 4 of 32, and the other direction's by 0.02 eV on average (1% of the mean value), and by over 0.1 eV in 3 of 32. In tests, mostly of metals' grain boundaries, a new search in a cell of about twice the area changed the easiest direction's value by 0.15 eV on average (8% of the mean value), and by over 0.1 eV in 7 of 12, and the other direction's by 0.13 eV on average (6% of the mean value), and by over 0.1 eV in 3 of 11. One ordered boundary or interface at 0 K isn't a real one, which is more disordered and has many routes.", "lab_check": "This sort missed its lab check, of activation energies in metals. Differences between guests in one metal were off by 0.41 eV, or 148% of their measured size. Differences between metals' self-diffusion were off by 0.50 eV, or 54% of their measured size. Most guests' measurements are of the triple product, which includes segregation, and were compared with the route's top over the guest in the perfect crystal. The median of three of our higher-energy boundaries stood for a polycrystal. Each was taken in its easiest direction, though a real polycrystal needs the harder ones too.", "clean_boundary": {"method": "r²SCAN", "crystal": "hcp", "disorientation_deg": 57.59, "energy_J_m2": 0.591, "excess_volume_A": 0.06, "work_of_separation_J_m2": 5.73, "roomiest_hole_radius_A": 1.89, "roomiest_hole_radius_in_the_bulk_A": 1.89, "repeat_in_coincidence_cells": 1, "found_by": "A search of 1,969 trials on interatomic potentials, ranked by the learned PET-MAD, varied the grains' slide, the boundary's number of atoms and its repeat, at the crystal's composition. r²SCAN relaxed the lowest candidates, and this is the lowest of those that ended soundly, or the simplest that ties with it."}, "doubts": ["Some of these results are doubtful; see the notes after them."], "in_the_perfect_crystal": [{"defect": "the Ru vacancy", "searched": {"PET-MAD": {"starts": 5, "forms": 1, "paths": 2}, "r²SCAN": {"forms": 1, "paths": 1}}, "forms": [{"form": "A", "emptiest_Ru_site_before_it_was_emptied": {"neighbours_A": {"Ru": [2.64, 2.64, 2.64, 2.64, 2.64, 2.64, 2.7, 2.7, 2.7, 2.7, 2.7, 2.7]}, "next_atom_beyond_those_A": 3.78, "Voronoi_volume_A3": 13.5}, "nearest_atom_to_that_site_now_A": 2.61, "over_the_lowest_form_eV": {"r²SCAN": 0.0}}], "formation_energy_eV": {"r²SCAN": 2.89, "PBEsol": 3.11, "RPBE": 2.72}, "main_hops": [{"hop": 1, "between_forms": ["A", "A"], "atoms_that_move_A": [["Ru", 2.68]], "Ru_at_the_top": {"neighbours_A": {"Ru": [2.39, 2.44, 2.44, 2.55, 2.8, 2.81, 2.81, 2.81]}, "next_atom_beyond_those_A": 3.48, "Voronoi_volume_A3": 16.7, "Bader_charge_e": 0.09}, "top_over_its_two_ends_eV": {"r²SCAN": [2.38, 2.38]}, "top_over_the_lowest_form_eV": {"r²SCAN": 2.38}}], "lowest_route_in_any_direction": {"hops_in_a_repeat": 1, "repeat_A": 2.7, "highest_hop": 1, "migration_barrier_eV": {"r²SCAN": 2.38, "PBEsol": 2.45, "RPBE": 2.19}}}, {"defect": "the Ru interstitial", "searched": {"PET-MAD": {"starts": 44, "forms": 4, "paths": 375}, "r²SCAN": {"forms": 3, "paths": 1, "further_tops_looked_at": 5}}, "forms": [{"form": "A", "Ru_atom_farthest_off_a_site": {"neighbours_A": {"Ru": [2.11, 2.21, 2.33, 2.38, 2.56, 2.64, 2.7, 2.8]}, "next_atom_beyond_those_A": 3.2, "Voronoi_volume_A3": 12.1, "from_the_nearest_Ru_site_A": 1.08, "Bader_charge_e": -0.03}, "host_atoms_well_off_their_sites": 2, "over_the_lowest_form_eV": {"r²SCAN": 0.0}}, {"form": "C", "Ru_atom_farthest_off_a_site": {"neighbours_A": {"Ru": [2.13, 2.13, 2.13]}, "next_atom_beyond_those_A": 2.67, "Voronoi_volume_A3": 11.5, "from_the_nearest_Ru_site_A": 1.56, "Bader_charge_e": 0.01}, "host_atoms_well_off_their_sites": 1, "over_the_lowest_form_eV": {"r²SCAN": 0.62}}], "formation_energy_eV": {"r²SCAN": 8.69, "PBEsol": 9.16, "RPBE": 8.13}, "main_hops": [{"hop": 1, "between_forms": ["A", "A"], "atoms_that_move_A": [["Ru", 0.69]], "Ru_at_the_top": {"neighbours_A": {"Ru": [2.11, 2.21, 2.33, 2.38, 2.56, 2.64, 2.7, 2.8]}, "next_atom_beyond_those_A": 3.2, "Voronoi_volume_A3": 12.1, "Bader_charge_e": -0.03}, "top": "Its higher end, as no barrier was found between the two.", "top_over_its_two_ends_eV": {"r²SCAN": [0.0, 0.0]}, "top_over_the_lowest_form_eV": {"r²SCAN": 0.0}}], "lowest_route_in_any_direction": {"hops_in_a_repeat": 6, "repeat_A": 12.79, "highest_hop": 1, "migration_barrier_eV": {"r²SCAN": 0.0, "PBEsol": 0.0, "RPBE": 0.0}}}], "at_the_boundary": [{"defect": "the Ru vacancy", "searched": {"PET-MAD": {"starts": 30, "forms": 7, "paths": 28}, "r²SCAN": {"forms": 7, "paths": 4, "further_tops_looked_at": 1}}, "forms": [{"form": "A", "emptiest_Ru_site_before_it_was_emptied": {"height_A": 0.0, "neighbours_A": {"Ru": [2.53, 2.53, 2.61, 2.61, 2.61, 2.61, 2.62, 2.62, 2.62, 2.7, 2.7]}, "next_atom_beyond_those_A": 3.7, "Voronoi_volume_A3": 13.0}, "nearest_atom_to_that_site_now_A": 2.41, "over_the_lowest_form_eV": {"r²SCAN": 0.0}}, {"form": "B", "emptiest_Ru_site_before_it_was_emptied": {"height_A": 2.28, "neighbours_A": {"Ru": [2.53, 2.61, 2.63, 2.63, 2.68, 2.68, 2.68, 2.68, 2.7, 2.7, 2.89, 2.89]}, "next_atom_beyond_those_A": 3.7, "Voronoi_volume_A3": 13.7}, "nearest_atom_to_that_site_now_A": 2.39, "over_the_lowest_form_eV": {"r²SCAN": 0.49}}, {"form": "C", "emptiest_Ru_site_before_it_was_emptied": {"height_A": 3.98, "neighbours_A": {"Ru": [2.63, 2.63, 2.63, 2.64, 2.64, 2.64, 2.7, 2.7, 2.7, 2.7, 2.72, 2.72]}, "next_atom_beyond_those_A": 3.77, "Voronoi_volume_A3": 13.5}, "nearest_atom_to_that_site_now_A": 2.57, "over_the_lowest_form_eV": {"r²SCAN": 0.54}}, {"form": "D", "emptiest_Ru_site_before_it_was_emptied": {"height_A": 1.88, "neighbours_A": {"Ru": [2.61, 2.61, 2.61, 2.67, 2.68, 2.68, 2.7, 2.7, 2.72, 2.72, 2.72, 2.72]}, "next_atom_beyond_those_A": 3.76, "Voronoi_volume_A3": 13.6}, "nearest_atom_to_that_site_now_A": 2.5, "over_the_lowest_form_eV": {"r²SCAN": 0.59}}, {"form": "E", "emptiest_Ru_site_before_it_was_emptied": {"height_A": 4.3, "neighbours_A": {"Ru": [2.64, 2.64, 2.64, 2.65, 2.65, 2.67, 2.68, 2.68, 2.7, 2.7, 2.72, 2.72]}, "next_atom_beyond_those_A": 3.78, "Voronoi_volume_A3": 13.5}, "nearest_atom_to_that_site_now_A": 2.61, "over_the_lowest_form_eV": {"r²SCAN": 0.79}}, {"form": "F", "emptiest_Ru_site_before_it_was_emptied": {"height_A": 0.0, "neighbours_A": {"Ru": [2.62, 2.62, 2.62, 2.7, 2.7, 2.72, 2.72, 2.72, 2.72, 2.89, 2.89, 2.89, 2.89]}, "next_atom_beyond_those_A": 3.77, "Voronoi_volume_A3": 14.1}, "nearest_atom_to_that_site_now_A": 2.56, "over_the_lowest_form_eV": {"r²SCAN": 0.86}}, {"form": "G", "emptiest_Ru_site_before_it_was_emptied": {"height_A": 0.0, "neighbours_A": {"Ru": [2.53, 2.53, 2.61, 2.61, 2.61, 2.61, 2.62, 2.62, 2.62, 2.7, 2.7]}, "next_atom_beyond_those_A": 3.7, "Voronoi_volume_A3": 13.0}, "nearest_atom_to_that_site_now_A": 1.39, "host_atoms_well_off_their_sites": 1, "over_the_lowest_form_eV": {"r²SCAN": 1.5}}], "formation_energy_eV": {"r²SCAN": 1.97, "PBEsol": 2.15, "RPBE": 1.87}, "main_hops": [{"hop": 1, "between_forms": ["A", "G"], "atoms_that_move_A": [["Ru", 1.36]], "Ru_at_the_top": {"height_A": 0.0, "neighbours_A": {"Ru": [2.37, 2.37, 2.43, 2.74, 2.74, 2.75, 2.75, 2.79, 2.82]}, "next_atom_beyond_those_A": 3.47, "Voronoi_volume_A3": 15.5, "Bader_charge_e": 0.08}, "top": "Its higher end, as no barrier was found between the two.", "top_over_its_two_ends_eV": {"r²SCAN": [1.5, 0.0]}, "top_over_the_lowest_form_eV": {"r²SCAN": 1.5}}, {"hop": 2, "between_forms": ["A", "B"], "atoms_that_move_A": [["Ru", 2.28]], "Ru_at_the_top": {"height_A": 0.98, "neighbours_A": {"Ru": [2.52, 2.52, 2.52, 2.53]}, "next_atom_beyond_those_A": 2.86, "Voronoi_volume_A3": 16.9, "Bader_charge_e": 0.02}, "top_over_its_two_ends_eV": {"r²SCAN": [1.86, 1.37]}, "top_over_the_lowest_form_eV": {"r²SCAN": 1.86}}, {"hop": 3, "between_forms": ["B", "D"], "atoms_that_move_A": [["Ru", 2.57]], "Ru_at_the_top": {"height_A": 1.89, "neighbours_A": {"Ru": [2.53, 2.53, 2.53, 2.53]}, "next_atom_beyond_those_A": 2.86, "Voronoi_volume_A3": 17.2, "Bader_charge_e": 0.04}, "top_over_its_two_ends_eV": {"r²SCAN": [1.48, 1.37]}, "top_over_the_lowest_form_eV": {"r²SCAN": 1.97}}, {"hop": 4, "between_forms": ["A", "D"], "atoms_that_move_A": [["Ru", 2.49]], "Ru_at_the_top": {"height_A": 0.79, "neighbours_A": {"Ru": [2.37, 2.45, 2.46, 2.52, 2.75, 2.86, 2.92, 2.92]}, "next_atom_beyond_those_A": 3.44, "Voronoi_volume_A3": 16.6, "Bader_charge_e": 0.07}, "top_over_its_two_ends_eV": {"r²SCAN": [2.41, 1.82]}, "top_over_the_lowest_form_eV": {"r²SCAN": 2.41}}], "lowest_route_along_[1-210]": {"hops_in_a_repeat": 2, "repeat_A": {"[1-210]": 2.7, "[10-1-2]": 0.0}, "highest_hop": 1, "migration_barrier_eV": {"r²SCAN": 1.5, "PBEsol": 1.54, "RPBE": 1.38}}, "lowest_route_along_[10-1-2]": {"hops_in_a_repeat": 3, "repeat_A": {"[1-210]": 1.35, "[10-1-2]": 4.86}, "highest_hop": 4, "migration_barrier_eV": {"r²SCAN": 2.41, "PBEsol": 2.49, "RPBE": 2.21}}}, {"defect": "the Ru interstitial", "searched": {"PET-MAD": {"starts": 76, "forms": 8, "paths": 25}, "r²SCAN": {"forms": 7, "paths": 2, "further_tops_looked_at": 3}}, "forms": [{"form": "A", "Ru_atom_farthest_off_a_site": {"height_A": 1.09, "neighbours_A": {"Ru": [2.17, 2.37, 2.37, 2.38, 2.38]}, "next_atom_beyond_those_A": 2.74, "Voronoi_volume_A3": 12.3, "from_the_nearest_Ru_site_A": 1.09, "Bader_charge_e": 0.0}, "host_atoms_well_off_their_sites": 2, "over_the_lowest_form_eV": {"r²SCAN": 0.0}}, {"form": "B", "Ru_atom_farthest_off_a_site": {"height_A": 2.22, "neighbours_A": {"Ru": [2.34, 2.34, 2.39, 2.43, 2.51]}, "next_atom_beyond_those_A": 2.77, "Voronoi_volume_A3": 13.8, "from_the_nearest_Ru_site_A": 1.36, "Bader_charge_e": -0.0}, "host_atoms_well_off_their_sites": 3, "over_the_lowest_form_eV": {"r²SCAN": 1.26}}, {"form": "C", "Ru_atom_farthest_off_a_site": {"height_A": 1.84, "neighbours_A": {"Ru": [2.24, 2.24, 2.45, 2.53, 2.56, 2.59, 2.62, 2.63, 2.77, 2.85]}, "next_atom_beyond_those_A": 3.46, "Voronoi_volume_A3": 12.4, "from_the_nearest_Ru_site_A": 1.23, "Bader_charge_e": -0.02}, "host_atoms_well_off_their_sites": 2, "over_the_lowest_form_eV": {"r²SCAN": 1.41}}, {"form": "D", "Ru_atom_farthest_off_a_site": {"height_A": 0.48, "neighbours_A": {"Ru": [2.2, 2.24, 2.31, 2.32]}, "next_atom_beyond_those_A": 2.84, "Voronoi_volume_A3": 13.0, "from_the_nearest_Ru_site_A": 1.23, "Bader_charge_e": 0.04}, "host_atoms_well_off_their_sites": 2, "over_the_lowest_form_eV": {"r²SCAN": 2.26}}, {"form": "E", "Ru_atom_farthest_off_a_site": {"height_A": 4.71, "neighbours_A": {"Ru": [2.21, 2.22, 2.22, 2.41, 2.65, 2.66, 2.68, 2.72]}, "next_atom_beyond_those_A": 3.16, "Voronoi_volume_A3": 12.4, "from_the_nearest_Ru_site_A": 1.45, "Bader_charge_e": 0.01}, "host_atoms_well_off_their_sites": 3, "over_the_lowest_form_eV": {"r²SCAN": 2.49}}, {"form": "F", "Ru_atom_farthest_off_a_site": {"height_A": 3.58, "neighbours_A": {"Ru": [2.16, 2.21, 2.26, 2.49, 2.52, 2.63, 2.71]}, "next_atom_beyond_those_A": 2.83, "Voronoi_volume_A3": 12.1, "from_the_nearest_Ru_site_A": 1.22, "Bader_charge_e": -0.04}, "host_atoms_well_off_their_sites": 2, "over_the_lowest_form_eV": {"r²SCAN": 2.84}}], "formation_energy_eV": {"r²SCAN": 5.55, "PBEsol": 5.86, "RPBE": 5.16}, "main_hops": [{"hop": 1, "between_forms": ["A", "A"], "atoms_that_move_A": [["Ru", 2.7], ["Ru", 1.09], ["Ru", 1.09]], "Ru_at_the_top": {"height_A": 1.15, "neighbours_A": {"Ru": [2.2, 2.25, 2.26, 2.29]}, "next_atom_beyond_those_A": 2.7, "Voronoi_volume_A3": 13.1, "Bader_charge_e": 0.1}, "top_over_its_two_ends_eV": {"r²SCAN": [0.89, 0.89]}, "top_over_the_lowest_form_eV": {"r²SCAN": 0.89}}, {"hop": 2, "between_forms": ["A", "A"], "atoms_that_move_A": [["Ru", 2.5], ["Ru", 2.16], ["Ru", 2.11], ["Ru", 1.09], ["Ru", 1.09]], "Ru_at_the_top": {"height_A": 2.47, "neighbours_A": {"Ru": [2.24, 2.28, 2.29, 2.35]}, "next_atom_beyond_those_A": 2.76, "Voronoi_volume_A3": 13.1, "Bader_charge_e": 0.05}, "top_over_its_two_ends_eV": {"r²SCAN": [1.02, 1.02]}, "top_over_the_lowest_form_eV": {"r²SCAN": 1.02}}], "lowest_route_along_[1-210]": {"hops_in_a_repeat": 1, "repeat_A": {"[1-210]": 2.7, "[10-1-2]": 0.0}, "highest_hop": 1, "migration_barrier_eV": {"r²SCAN": 0.89, "PBEsol": 0.98, "RPBE": 0.85}}, "lowest_route_along_[10-1-2]": {"hops_in_a_repeat": 1, "repeat_A": {"[1-210]": 1.35, "[10-1-2]": 4.86}, "highest_hop": 2, "migration_barrier_eV": {"r²SCAN": 1.02, "PBEsol": 1.14, "RPBE": 0.97}}}], "result": {"in the perfect crystal": {"carried_in_r²SCAN_by": "the Ru vacancy", "activation_energy_eV": {"r²SCAN": 5.27, "PBEsol": 5.57, "RPBE": 4.91}}, "along [1-210]": {"carried_in_r²SCAN_by": "the Ru vacancy", "activation_energy_eV": {"r²SCAN": 3.47, "PBEsol": 3.69, "RPBE": 3.25}}, "along [10-1-2]": {"carried_in_r²SCAN_by": "the Ru vacancy", "activation_energy_eV": {"r²SCAN": 4.38, "PBEsol": 4.63, "RPBE": 4.08}}, "easiest_direction_less_the_perfect_crystal_eV": {"r²SCAN": -1.8, "PBEsol": -1.88, "RPBE": -1.66}, "agreement": "The methods agree on the sign. In r²SCAN, PBEsol and RPBE the activation energy is lower along the boundary. They span 0.22 eV, or 12% of the largest.", "log10_rates": {"about": "The common logarithm of (kT/h) exp(−E/kT), per second, with that activation energy as E. The prefactor is assumed, and entropies and correlation are left out, so it may be off by a few powers of ten.", "at_100_C": {"easiest direction": {"r²SCAN": -34.0, "PBEsol": -36.9, "RPBE": -31.0, "spread": 5.9}, "perfect crystal": {"r²SCAN": -58.3, "PBEsol": -62.3, "RPBE": -53.4, "spread": 8.9}}, "at_400_C": {"easiest direction": {"r²SCAN": -12.8, "PBEsol": -14.5, "RPBE": -11.2, "spread": 3.3}, "perfect crystal": {"r²SCAN": -26.3, "PBEsol": -28.6, "RPBE": -23.6, "spread": 5.0}}}}, "structures": {"of": "the Ru vacancy, at the boundary, relaxed in r²SCAN", "cell_A": [[6.7603, -4.8633, 0.0], [6.7603, 4.8633, 0.0], [0.0, 0.0, 28.8611]], "boundary_at_z_A": 14.43, "symbols": "Ru Ru Ru Ru Ru Ru Ru Ru Ru Ru Ru Ru Ru Ru Ru Ru Ru Ru Ru Ru Ru Ru Ru Ru Ru Ru Ru Ru Ru Ru Ru Ru Ru Ru Ru Ru Ru Ru Ru Ru Ru Ru Ru Ru Ru Ru Ru Ru Ru Ru Ru Ru Ru Ru Ru Ru Ru Ru Ru Ru Ru Ru Ru Ru Ru Ru Ru Ru Ru Ru Ru Ru Ru Ru Ru Ru Ru Ru Ru Ru Ru Ru Ru Ru Ru Ru Ru Ru Ru Ru Ru Ru Ru Ru Ru Ru Ru Ru Ru Ru Ru Ru Ru Ru Ru Ru Ru Ru Ru Ru Ru Ru Ru Ru Ru Ru Ru Ru Ru Ru Ru Ru Ru Ru Ru Ru Ru Ru Ru Ru Ru Ru Ru Ru Ru Ru Ru Ru Ru", "lowest_form_A": [[2.03, 2.2, 0.0], [0.68, 4.43, 0.0], [0.68, 0.77, 1.88], [0.68, 0.77, 26.98], [4.73, 2.2, 0.0], [3.38, 4.43, 0.0], [3.38, 0.77, 1.88], [3.38, 0.77, 26.98], [7.44, 2.2, 0.0], [6.08, 4.43, 0.0], [6.08, 0.77, 1.88], [6.08, 0.77, 26.98], [10.14, 2.2, 0.0], [8.79, 4.43, 0.0], [8.79, 0.77, 1.88], [8.79, 0.77, 26.98], [12.84, 2.2, 0.0], [11.49, 4.43, 0.0], [11.49, 0.77, 1.88], [11.49, 0.77, 26.98], [0.67, 3.35, 2.28], [2.03, 1.86, 3.98], [-0.68, 4.47, 4.3], [0.67, 2.98, 6.03], [2.03, 0.74, 6.37], [-0.68, 4.11, 8.09], [0.67, 1.86, 8.44], [2.02, 0.38, 10.15], [-0.67, 2.98, 10.49], [0.67, 1.5, 12.27], [0.67, 4.08, 12.57], [-0.61, 2.64, 14.43], [0.67, 4.07, 16.29], [0.67, 1.5, 16.59], [-0.67, 2.98, 18.37], [2.02, 0.38, 18.71], [0.67, 1.86, 20.42], [-0.68, 4.11, 20.77], [2.03, 0.74, 22.49], [0.68, 2.98, 22.83], [-0.68, 4.47, 24.56], [2.03, 1.85, 24.88], [0.68, 3.34, 26.58], [3.38, 3.34, 2.28], [4.73, 1.85, 3.98], [2.03, 4.47, 4.3], [3.38, 2.98, 6.03], [4.73, 0.74, 6.38], [2.03, 4.11, 8.09], [3.38, 1.87, 8.43], [4.73, 0.38, 10.15], [2.01, 2.98, 10.49], [3.37, 1.5, 12.17], [3.38, 4.1, 12.54], [1.96, 2.64, 14.43], [3.35, 0.42, 14.43], [3.38, 4.1, 16.32], [3.37, 1.5, 16.69], [2.01, 2.98, 18.37], [4.73, 0.38, 18.71], [3.38, 1.87, 20.43], [2.03, 4.11, 20.78], [4.73, 0.74, 22.48], [3.38, 2.98, 22.83], [2.03, 4.47, 24.56], [4.73, 1.85, 24.88], [3.38, 3.34, 26.58], [6.08, 3.34, 2.28], [7.44, 1.86, 3.99], [4.73, 4.47, 4.3], [6.08, 2.98, 6.03], [7.43, 0.74, 6.38], [4.73, 4.11, 8.09], [6.08, 1.87, 8.43], [7.43, 0.38, 10.15], [4.75, 3.01, 10.5], [6.08, 1.51, 12.17], [6.09, 4.1, 12.56], [4.75, 2.68, 14.43], [6.06, 0.41, 14.43], [6.09, 4.09, 16.3], [6.08, 1.51, 16.69], [4.75, 3.01, 18.36], [7.43, 0.38, 18.72], [6.08, 1.87, 20.43], [4.73, 4.11, 20.77], [7.43, 0.74, 22.48], [6.08, 2.98, 22.83], [4.73, 4.47, 24.56], [7.44, 1.86, 24.88], [6.08, 3.34, 26.58], [8.79, 3.34, 2.28], [10.14, 1.85, 3.98], [7.44, 4.47, 4.3], [8.79, 2.98, 6.03], [10.14, 0.74, 6.38], [7.44, 4.11, 8.07], [8.78, 1.87, 8.43], [10.14, 0.38, 10.15], [7.43, 2.99, 10.47], [8.78, 1.51, 12.17], [8.78, 4.09, 12.56], [7.44, 2.65, 14.43], [8.81, 0.41, 14.43], [8.78, 4.09, 16.3], [8.78, 1.51, 16.69], [7.43, 2.99, 18.39], [10.13, 0.38, 18.71], [8.78, 1.87, 20.43], [7.44, 4.11, 20.79], [10.14, 0.74, 22.48], [8.79, 2.98, 22.83], [7.44, 4.47, 24.56], [10.14, 1.85, 24.88], [8.79, 3.34, 26.58], [11.49, 3.34, 2.28], [12.84, 1.86, 3.98], [10.14, 4.47, 4.3], [11.49, 2.98, 6.03], [12.84, 0.74, 6.37], [10.14, 4.11, 8.09], [11.49, 1.87, 8.43], [12.85, 0.38, 10.15], [10.12, 3.01, 10.5], [11.5, 1.5, 12.17], [11.49, 4.1, 12.54], [10.12, 2.67, 14.43], [11.52, 0.42, 14.43], [11.49, 4.1, 16.32], [11.5, 1.5, 16.69], [10.12, 3.01, 18.36], [12.85, 0.38, 18.71], [11.49, 1.87, 20.43], [10.14, 4.11, 20.77], [12.84, 0.74, 22.49], [11.49, 2.98, 22.83], [10.14, 4.47, 24.56], [12.84, 1.86, 24.88], [11.49, 3.34, 26.58]], "top_of_the_easiest_route_A": [[2.03, 2.2, 0.0], [0.68, 4.43, 0.0], [0.68, 0.77, 1.88], [0.68, 0.77, 26.98], [4.73, 2.2, 0.0], [3.38, 4.43, 0.0], [3.38, 0.77, 1.88], [3.38, 0.77, 26.98], [7.44, 2.2, 0.0], [6.08, 4.43, 0.0], [6.08, 0.77, 1.88], [6.08, 0.77, 26.98], [10.14, 2.2, 0.0], [8.79, 4.43, 0.0], [8.79, 0.77, 1.88], [8.79, 0.77, 26.98], [12.84, 2.2, 0.0], [11.49, 4.43, 0.0], [11.49, 0.77, 1.88], [11.49, 0.77, 26.98], [0.68, 3.35, 2.28], [2.03, 1.85, 3.98], [-0.68, 4.47, 4.3], [0.68, 2.98, 6.03], [2.03, 0.74, 6.37], [-0.68, 4.11, 8.09], [0.67, 1.87, 8.43], [2.02, 0.39, 10.16], [-0.68, 2.96, 10.51], [0.66, 1.48, 12.29], [0.68, 4.11, 12.56], [-0.69, 2.81, 14.43], [0.68, 4.1, 16.3], [0.66, 1.48, 16.57], [-0.68, 2.96, 18.36], [2.02, 0.39, 18.7], [0.67, 1.87, 20.43], [-0.68, 4.11, 20.78], [2.03, 0.74, 22.49], [0.68, 2.98, 22.83], [-0.68, 4.47, 24.56], [2.03, 1.85, 24.88], [0.68, 3.34, 26.58], [3.38, 3.34, 2.28], [4.73, 1.86, 3.98], [2.03, 4.47, 4.3], [3.38, 2.98, 6.02], [4.73, 0.74, 6.38], [2.03, 4.11, 8.09], [3.38, 1.86, 8.42], [4.73, 0.37, 10.14], [2.03, 3.01, 10.51], [3.37, 1.52, 12.17], [3.36, 4.11, 12.55], [1.97, 2.69, 14.43], [3.36, 0.45, 14.43], [3.36, 4.11, 16.31], [3.37, 1.52, 16.69], [2.03, 3.01, 18.35], [4.73, 0.37, 18.72], [3.38, 1.86, 20.44], [2.03, 4.11, 20.77], [4.73, 0.74, 22.48], [3.38, 2.98, 22.84], [2.03, 4.47, 24.56], [4.73, 1.85, 24.88], [3.38, 3.34, 26.58], [6.08, 3.34, 2.28], [7.44, 1.86, 3.98], [4.73, 4.47, 4.3], [6.08, 2.98, 6.02], [7.44, 0.74, 6.38], [4.73, 4.12, 8.07], [6.08, 1.87, 8.42], [7.43, 0.37, 10.14], [4.72, 2.99, 10.45], [6.08, 1.5, 12.13], [6.08, 4.03, 12.39], [4.74, 2.79, 14.43], [6.08, 0.55, 14.43], [6.08, 4.03, 16.47], [6.08, 1.5, 16.73], [4.72, 2.99, 18.41], [7.43, 0.37, 18.72], [6.08, 1.87, 20.44], [4.73, 4.12, 20.79], [7.44, 0.74, 22.48], [6.08, 2.98, 22.84], [4.73, 4.47, 24.56], [7.44, 1.85, 24.88], [6.08, 3.34, 26.58], [8.79, 3.34, 2.28], [10.14, 1.85, 3.98], [7.43, 4.47, 4.3], [8.79, 2.98, 6.02], [10.14, 0.74, 6.37], [7.44, 4.12, 8.07], [8.79, 1.86, 8.42], [10.14, 0.39, 10.16], [7.44, 2.99, 10.45], [8.79, 1.52, 12.18], [8.8, 4.11, 12.55], [7.42, 2.77, 14.43], [8.8, 0.44, 14.43], [8.8, 4.11, 16.31], [8.79, 1.52, 16.69], [7.44, 2.99, 18.41], [10.14, 0.39, 18.7], [8.79, 1.86, 20.44], [7.44, 4.12, 20.79], [10.14, 0.74, 22.49], [8.79, 2.98, 22.84], [7.44, 4.47, 24.56], [10.14, 1.85, 24.88], [8.79, 3.34, 26.58], [11.49, 3.34, 2.28], [12.84, 1.86, 3.98], [10.14, 4.47, 4.3], [11.49, 2.98, 6.03], [12.84, 0.75, 6.37], [10.14, 4.11, 8.09], [11.49, 1.87, 8.43], [12.84, 0.38, 10.12], [10.14, 3.0, 10.51], [11.51, 1.47, 12.31], [11.48, 4.1, 12.56], [10.18, 2.7, 14.43], [12.88, 0.38, 14.43], [11.48, 4.1, 16.3], [11.51, 1.47, 16.55], [10.14, 3.0, 18.35], [12.84, 0.38, 18.74], [11.49, 1.87, 20.43], [10.14, 4.11, 20.77], [12.84, 0.75, 22.49], [11.49, 2.98, 22.83], [10.14, 4.47, 24.56], [12.84, 1.86, 24.88], [11.49, 3.34, 26.58]]}, "notes_on_the_results": {"doubts": ["For the Ru interstitial, at the boundary: its highest hop along [10-1-2] moves 5 atoms at once, by 8.9 Å in all, in a cell only 8.3 Å wide, so its barrier may depend on that width."]}, "run_times": ["search for forms and paths on the learned potential PET-MAD, 2 runs (139 to 141 atoms): 277 to 1,368 s each on 16 vCPUs (AMD EPYC).", "r²SCAN relaxations of forms, paths and saddles in the DFT code, 15 runs (95 to 141 atoms): 87 to 2,696 s each on 8 vCPUs (AMD EPYC).", "r²SCAN relaxations of forms, paths and saddles in the DFT code, in which at least one calculation stopped for want of memory, 7 runs: 547 to 3,461 s each on 8 vCPUs (AMD EPYC, Intel Xeon).", "r²SCAN relaxations of forms, paths and saddles in the DFT code, 7 runs (139 to 141 atoms): 628 to 5,066 s each on 16 vCPUs (AMD EPYC).", "search for forms and paths on the learned potential PET-MAD, 11 runs (95 to 141 atoms): 3 to 2,826 s each on 8 vCPUs (AMD EPYC, Intel Xeon).", "r²SCAN single point, with a search for lower electronic states, in the DFT code, 18 runs (139 to 141 atoms): 45 to 69 s each on one H200.", "PBEsol stresses of the perfect crystal, for its lattice, in the DFT code (2 atoms): 13 s on 16 vCPUs (AMD EPYC).", "PBEsol single point, with a search for lower electronic states, in the DFT code, 6 runs (139 to 141 atoms): 23 to 30 s each on one H200.", "RPBE stresses of the perfect crystal, for its lattice, in the DFT code (2 atoms): 13 s on 16 vCPUs (AMD EPYC).", "RPBE single point, with a search for lower electronic states, in the DFT code, 6 runs (139 to 141 atoms): 23 to 29 s each on one H200.", "r²SCAN single point, with a search for lower electronic states, in the DFT code (140 atoms): 725 s on 16 vCPUs (AMD EPYC).", "PBEsol single point, with a search for lower electronic states, in the DFT code (140 atoms): 348 s on 16 vCPUs (AMD EPYC).", "RPBE single point, with a search for lower electronic states, in the DFT code (140 atoms): 343 s on 16 vCPUs (AMD EPYC).", "r²SCAN single point, with a search for lower electronic states, in the DFT code, 6 runs (95 to 97 atoms): 548 to 732 s each on 8 vCPUs (AMD EPYC).", "PBEsol single point, with a search for lower electronic states, in the DFT code, 4 runs (95 to 97 atoms): 238 to 396 s each on 8 vCPUs (AMD EPYC).", "RPBE single point, with a search for lower electronic states, in the DFT code, 4 runs (95 to 97 atoms): 251 to 418 s each on 8 vCPUs (AMD EPYC)."]}